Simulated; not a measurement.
{"series": "The (110) films of Nb (bcc)", "what_changes": "the thickness", "about": "These values are gathered from the members' own records, and the series may have further members that aren't given here. A pair of members is compared in the methods that have both. The methods disagree on it if two put it in opposite orders, each by more than any stated margin, and it's otherwise too close to tell if one is within that margin. Signs are counted likewise. A percentage is null where the mean size is within the margin. Agreement between methods doesn't show that they're right.", "quantities": [{"quantity": "the ballistic conductance per area along [1-1-1], in 1/(fΩ m²)", "methods_and_checks": ["Plane-wave DFT in VASP, for perfect, free-standing cuts through the crystal, relaxed in r²SCAN in their shortest repeat, and scaled to each other method's lattice. PBEsol+SOC has spin–orbit coupling. Sizes are nominal. The ballistic conductance counts the open channels at 300 K, and isn't a resistivity. It hasn't been checked against measurements."], "members": [{"member": "0.23 nm, of Nb", "r²SCAN": 2.42, "PBEsol": 2.48, "RPBE": 2.43, "PBEsol+SOC": 2.43}, {"member": "0.47 nm, of Nb2", "r²SCAN": 1.67, "PBEsol": 1.72, "RPBE": 1.65, "PBEsol+SOC": 1.71}, {"member": "0.70 nm, of Nb3", "r²SCAN": 1.4, "PBEsol": 1.53, "RPBE": 1.43, "PBEsol+SOC": 1.51}, {"member": "0.94 nm, of Nb4", "r²SCAN": 1.35, "PBEsol": 1.36, "RPBE": 1.33, "PBEsol+SOC": 1.36}, {"member": "1.17 nm, of Nb5", "r²SCAN": 1.37, "PBEsol": 1.39, "RPBE": 1.35, "PBEsol+SOC": 1.37}, {"member": "1.41 nm, of Nb6", "r²SCAN": 1.36, "PBEsol": 1.41, "RPBE": 1.35, "PBEsol+SOC": 1.4}, {"member": "1.88 nm, of Nb8", "r²SCAN": 1.39, "PBEsol": 1.44, "RPBE": 1.39, "PBEsol+SOC": 1.42}, {"member": "2.35 nm, of Nb10", "r²SCAN": 1.47, "PBEsol": 1.5, "RPBE": 1.46, "PBEsol+SOC": 1.48}, {"member": "3.05 nm, of Nb13", "r²SCAN": 1.48, "PBEsol": 1.51, "RPBE": 1.47, "PBEsol+SOC": 1.49}, {"member": "3.99 nm, of Nb17", "note": "A start with moments didn't settle or gave no result, so a lower magnetic state may be missed.", "r²SCAN": 1.5, "PBEsol": 1.54, "RPBE": 1.5, "PBEsol+SOC": 1.52}], "agreement": {"margin": 0.06, "all methods": {"on_each_member's_sign": {"agree": 10, "disagree": 0}, "on_each_pair's_order": {"agree": 28, "disagree": 0, "too_close_to_tell": 17}}, "PBEsol against r²SCAN": {"on_each_member's_sign": {"agree": 10, "disagree": 0}, "on_each_pair's_order": {"agree": 28, "disagree": 0, "too_close_to_tell": 17}, "mean_difference": 0.047, "mean_absolute_difference_as_percent_of_the_mean_size": 3.0, "mean_absolute_difference_in_changes_between_members_as_percent_of_their_mean_size": 12.0}, "RPBE against r²SCAN": {"on_each_member's_sign": {"agree": 10, "disagree": 0}, "on_each_pair's_order": {"agree": 30, "disagree": 0, "too_close_to_tell": 15}, "mean_difference": -0.005, "mean_absolute_difference_as_percent_of_the_mean_size": 0.8, "mean_absolute_difference_in_changes_between_members_as_percent_of_their_mean_size": 6.2}, "PBEsol+SOC against r²SCAN": {"on_each_member's_sign": {"agree": 10, "disagree": 0}, "on_each_pair's_order": {"agree": 28, "disagree": 0, "too_close_to_tell": 17}, "mean_difference": 0.028, "mean_absolute_difference_as_percent_of_the_mean_size": 1.8, "mean_absolute_difference_in_changes_between_members_as_percent_of_their_mean_size": 11.1}}}, {"quantity": "the ballistic conductance per area along [001], in 1/(fΩ m²)", "methods_and_checks": ["Plane-wave DFT in VASP, for perfect, free-standing cuts through the crystal, relaxed in r²SCAN in their shortest repeat, and scaled to each other method's lattice. PBEsol+SOC has spin–orbit coupling. Sizes are nominal. The ballistic conductance counts the open channels at 300 K, and isn't a resistivity. It hasn't been checked against measurements."], "members": [{"member": "0.23 nm, of Nb", "r²SCAN": 2.62, "PBEsol": 2.73, "RPBE": 2.64, "PBEsol+SOC": 2.72}, {"member": "0.47 nm, of Nb2", "r²SCAN": 2.1, "PBEsol": 2.12, "RPBE": 2.07, "PBEsol+SOC": 2.11}, {"member": "0.70 nm, of Nb3", "r²SCAN": 1.7, "PBEsol": 1.82, "RPBE": 1.72, "PBEsol+SOC": 1.8}, {"member": "0.94 nm, of Nb4", "r²SCAN": 1.65, "PBEsol": 1.7, "RPBE": 1.63, "PBEsol+SOC": 1.7}, {"member": "1.17 nm, of Nb5", "r²SCAN": 1.65, "PBEsol": 1.67, "RPBE": 1.63, "PBEsol+SOC": 1.67}, {"member": "1.41 nm, of Nb6", "r²SCAN": 1.63, "PBEsol": 1.7, "RPBE": 1.61, "PBEsol+SOC": 1.69}, {"member": "1.88 nm, of Nb8", "r²SCAN": 1.67, "PBEsol": 1.7, "RPBE": 1.65, "PBEsol+SOC": 1.7}, {"member": "2.35 nm, of Nb10", "r²SCAN": 1.72, "PBEsol": 1.72, "RPBE": 1.68, "PBEsol+SOC": 1.72}, {"member": "3.05 nm, of Nb13", "r²SCAN": 1.72, "PBEsol": 1.75, "RPBE": 1.7, "PBEsol+SOC": 1.75}, {"member": "3.99 nm, of Nb17", "note": "A start with moments didn't settle or gave no result, so a lower magnetic state may be missed.", "r²SCAN": 1.72, "PBEsol": 1.76, "RPBE": 1.7, "PBEsol+SOC": 1.76}], "agreement": {"margin": 0.06, "all methods": {"on_each_member's_sign": {"agree": 10, "disagree": 0}, "on_each_pair's_order": {"agree": 20, "disagree": 0, "too_close_to_tell": 25}}, "PBEsol against r²SCAN": {"on_each_member's_sign": {"agree": 10, "disagree": 0}, "on_each_pair's_order": {"agree": 20, "disagree": 0, "too_close_to_tell": 25}, "mean_difference": 0.049, "mean_absolute_difference_as_percent_of_the_mean_size": 2.7, "mean_absolute_difference_in_changes_between_members_as_percent_of_their_mean_size": 16.1}, "RPBE against r²SCAN": {"on_each_member's_sign": {"agree": 10, "disagree": 0}, "on_each_pair's_order": {"agree": 25, "disagree": 0, "too_close_to_tell": 20}, "mean_difference": -0.015, "mean_absolute_difference_as_percent_of_the_mean_size": 1.3, "mean_absolute_difference_in_changes_between_members_as_percent_of_their_mean_size": 7.1}, "PBEsol+SOC against r²SCAN": {"on_each_member's_sign": {"agree": 10, "disagree": 0}, "on_each_pair's_order": {"agree": 21, "disagree": 0, "too_close_to_tell": 24}, "mean_difference": 0.044, "mean_absolute_difference_as_percent_of_the_mean_size": 2.4, "mean_absolute_difference_in_changes_between_members_as_percent_of_their_mean_size": 14.3}}}, {"quantity": "the excess energy over the bulk and any surplus element, for the nominal surface, as a mean of both faces, in J/m²", "methods_and_checks": ["Plane-wave DFT in VASP, for perfect, free-standing cuts through the crystal, relaxed in r²SCAN in their shortest repeat, and scaled to each other method's lattice. PBEsol+SOC has spin–orbit coupling. Sizes are nominal. The ballistic conductance counts the open channels at 300 K, and isn't a resistivity. It hasn't been checked against measurements."], "members": [{"member": "0.23 nm, of Nb", "r²SCAN": 2.74, "PBEsol": 2.87, "RPBE": 2.45}, {"member": "0.47 nm, of Nb2", "r²SCAN": 2.22, "PBEsol": 2.33, "RPBE": 1.94}, {"member": "0.70 nm, of Nb3", "r²SCAN": 2.21, "PBEsol": 2.32, "RPBE": 1.94}, {"member": "0.94 nm, of Nb4", "r²SCAN": 2.19, "PBEsol": 2.29, "RPBE": 1.91}, {"member": "1.17 nm, of Nb5", "r²SCAN": 2.2, "PBEsol": 2.3, "RPBE": 1.92}, {"member": "1.41 nm, of Nb6", "r²SCAN": 2.2, "PBEsol": 2.3, "RPBE": 1.92}, {"member": "1.88 nm, of Nb8", "r²SCAN": 2.19, "PBEsol": 2.29, "RPBE": 1.91}, {"member": "2.35 nm, of Nb10", "r²SCAN": 2.2, "PBEsol": 2.3, "RPBE": 1.92}, {"member": "3.05 nm, of Nb13", "r²SCAN": 2.2, "PBEsol": 2.3, "RPBE": 1.92}, {"member": "3.99 nm, of Nb17", "note": "A start with moments didn't settle or gave no result, so a lower magnetic state may be missed.", "r²SCAN": 2.19, "PBEsol": 2.3, "RPBE": 1.92}], "agreement": {"margin": 0.03, "all methods": {"on_each_member's_sign": {"agree": 10, "disagree": 0}, "on_each_pair's_order": {"agree": 9, "disagree": 0, "too_close_to_tell": 36}}, "PBEsol against r²SCAN": {"on_each_member's_sign": {"agree": 10, "disagree": 0}, "on_each_pair's_order": {"agree": 9, "disagree": 0, "too_close_to_tell": 36}, "mean_difference": 0.106, "mean_absolute_difference_as_percent_of_the_mean_size": 4.7, "mean_absolute_difference_in_changes_between_members_as_percent_of_their_mean_size": 8.0}, "RPBE against r²SCAN": {"on_each_member's_sign": {"agree": 10, "disagree": 0}, "on_each_pair's_order": {"agree": 9, "disagree": 0, "too_close_to_tell": 36}, "mean_difference": -0.279, "mean_absolute_difference_as_percent_of_the_mean_size": 12.4, "mean_absolute_difference_in_changes_between_members_as_percent_of_their_mean_size": 4.8}}}]}